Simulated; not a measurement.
{"title": "Ordered monolayers of R–OH (R = phenyl) on bare monoclinic ZrO₂(-111)", "method": "Plane-wave PAW DFT in VASP 6.6.1, at 0 K with no vibrations. rev-vdW-DF2 relaxed the structures, and r²SCAN+rVV10, optB88-vdW and BEEF-vdW are single points on those. The three vdW-DFs use VASP's recommended PAW datasets at 500 eV, and r²SCAN+rVV10 harder ones at 600 eV. The single points have real-space projectors, a dipole correction and on a metal a finer mesh of k-points than the relaxations. Smearing is Gaussian, of 0.15 eV on a metal and otherwise 0.03, and energies are extrapolated to none. At each density, rigid molecules with extended chains were packed from random starts, the learned potential PET-MAD-S with D3 relaxed and varied the best of those, and DFT relaxed the lowest few. The free molecule is the lowest of up to four conformers, with its chain extended. A second search on the potential began from the lowest arrangements of the heads and their protons that it had found with ethyl tails.", "known_errors": "This kind of calculation missed our marks against measured monolayers, each of which was compared at its measured density, or else at the one with the lowest energy per molecule. For 33 layers the change of work function was off by 0.5 to 0.6 eV (69 to 87%, by the functional), mostly too negative, which is about as poor as guessing one value. Only 8 of those were measured from a clean face, and there rev-vdW-DF2 was off by 0.4 eV (56%). The tilts of 22 were off by 23° (109%), mostly too large. The thicknesses of 13 were off by 18%, and the densities of 18 by 19%, both mostly too small. The energies are unchecked. A second, harder search of 55 random layers found a packing over 0.1 eV lower for 3 of them, by up to 0.3 eV (16%). It moved their changes of work function, which depend strongly on the packing, by about 0.14 eV (12%) on average, and by up to 1.6 eV. Finer k-points moved 16 layers' energies by at most 0.02 eV (0.3% on average). The layer is a perfect crystal with at most three molecules in its cell, on a flat face. So small a cell can space the heads unevenly, which overstates a layer's crowding. A real layer has disordered chains, domains and pinholes, and may rebuild the face, as thiolates do on Cu, Ag and Au by binding adatoms. The search started from the stated form of the head, with acidic protons free to move, so another form may be lower. No barrier to forming the layer, or to its falling apart, was calculated. The energies leave out the entropy that a gas loses on binding, and any solvent, so they don't by themselves say which density forms. ", "face": {"name": "bare monoclinic ZrO₂(-111)", "made": "The slab was cut from the bulk crystal, with 3 trilayers, of which the lowest is held. Its back is bare and relaxed. It keeps the lattice constants of r²SCAN+rVV10, and was relaxed again in each layer's own cell."}, "molecule": {"formula": "C₆H₆O", "smiles": "Oc1ccccc1", "R": "phenyl"}, "equation": "R–OH → RO* + H*", "notation": "* marks what is on the face, and a negative energy is downhill from the clean face and the gas. The H* is on one of the face's anions. A tilt is from the face's normal, and the thickness runs from the clean face's highest atom to each molecule's highest, both other than H, and is averaged over the cell's molecules. The change of work function is that of the vacuum level over the face, against that under the slab. It leaves out band bending.", "layers": [{"molecules_per_nm²": 4.51, "area_per_molecule_Å²": 22.2, "molecules_in_the_cell": 2, "k_points": "3×3", "energy_of_the_equation_per_molecule_eV": {"rev-vdW-DF2": -1.51, "r²SCAN+rVV10": -1.7, "optB88-vdW": -1.71, "BEEF-vdW": -1.11}, "energy_per_area_in_rev-vdW-DF2_eV_per_nm²": -6.8, "change_of_work_function_eV": {"rev-vdW-DF2": -0.52, "r²SCAN+rVV10": -0.4, "optB88-vdW": -0.51, "BEEF-vdW": -0.39}, "tilt_of_each_tail_degrees": [20, 34], "thickness_Å": 4.6, "each_molecule's_bonds_to_the_face_Å": ["O–Zr 2.00", "O–Zr 2.03"], "packings_relaxed_with_the_potential": 329, "DFT's_other_packings_above_it_eV_per_molecule": [0.03, 0.03]}, {"molecules_per_nm²": 2.25, "area_per_molecule_Å²": 44.3, "molecules_in_the_cell": 1, "k_points": "3×3", "energy_of_the_equation_per_molecule_eV": {"rev-vdW-DF2": -2.0, "r²SCAN+rVV10": -2.25, "optB88-vdW": -2.19, "BEEF-vdW": -1.49}, "energy_per_area_in_rev-vdW-DF2_eV_per_nm²": -4.5, "change_of_work_function_eV": {"rev-vdW-DF2": -0.53, "r²SCAN+rVV10": -0.48, "optB88-vdW": -0.53, "BEEF-vdW": -0.44}, "tilt_of_each_tail_degrees": [62], "thickness_Å": 2.9, "each_molecule's_bonds_to_the_face_Å": ["O–Zr 2.09, C–Zr 2.83"], "packings_relaxed_with_the_potential": 161, "DFT's_other_packings_above_it_eV_per_molecule": [0.15]}], "between_the_densities": {"molecules_per_nm²_with_the_lowest_energy_per_molecule": {"rev-vdW-DF2": 2.25, "r²SCAN+rVV10": 2.25, "optB88-vdW": 2.25, "BEEF-vdW": 2.25}, "one_density_is_within_0.05_eV_of_the_lowest_in_every_method": true, "energy_of_each_added_molecule_eV": {"from 2.25 to 4.51 per nm²": {"rev-vdW-DF2": -1.0, "r²SCAN+rVV10": -1.2, "optB88-vdW": -1.2, "BEEF-vdW": -0.7}}, "note": "An added molecule's energy is a small difference between two layers, which magnifies their errors several times."}, "structure_of_one_layer": {"molecules_per_nm²": 4.51, "cell_Å": [[6.32, 3.705, 0.0], [-5.65, 3.705, 0.0], [0.0, 0.0, 36.0]], "atoms_Å": ["O -3.97 3.23 1.00 held", "O 5.03 4.15 1.45 held", "O -1.21 4.24 1.54 held", "Zr -2.44 2.35 1.90 held", "O 2.58 4.36 1.93 held", "Zr 3.83 2.60 2.15 held", "Zr 0.66 3.83 2.43 held", "O 1.80 2.03 2.14 held", "Zr 0.59 0.35 2.43 held", "O 0.23 5.85 2.95 held", "O -0.56 2.26 3.15 held", "O -3.38 3.10 3.50 held", "O 3.76 2.94 4.14", "O 1.04 3.89 4.53", "O 0.26 0.32 4.75", "Zr -0.10 5.77 5.05", "O -1.38 4.16 5.31", "Zr -0.27 2.30 5.37", "Zr -3.36 3.55 5.52", "O -2.24 1.72 5.56", "Zr 2.79 3.87 5.76", "O 1.82 1.86 6.13", "O 1.64 5.70 6.29", "O 4.57 3.00 6.60", "O -0.28 2.62 7.44", "O -3.03 3.54 7.79", "O 2.51 3.80 7.86", "Zr 1.48 1.74 8.27", "O 0.23 0.14 8.67", "Zr 1.99 5.72 8.59", "Zr 4.55 3.23 8.57", "O 0.02 5.16 8.65", "Zr -1.27 3.63 9.11", "O -2.19 1.50 9.39", "O -2.37 5.51 9.32", "O 0.58 2.73 9.89", "O -1.76 3.53 11.04", "C -2.23 3.59 12.30", "C -3.27 4.48 12.64", "C -3.75 4.53 13.95", "C -3.20 3.69 14.93", "C -2.17 2.81 14.60", "C -1.68 2.77 13.29", "H -3.69 5.10 11.85", "H -4.56 5.21 14.20", "H -3.60 3.73 15.95", "H -1.74 2.15 15.36", "H -0.86 2.10 13.02", "O 1.93 5.59 10.62", "C 1.13 5.69 11.70", "C 1.31 4.81 12.78", "C 0.55 4.95 13.93", "C -0.44 5.93 14.02", "C -0.65 6.78 12.93", "C 0.14 6.69 11.78", "H 2.10 4.05 12.71", "H 0.72 4.27 14.77", "H -1.06 6.01 14.91", "H -1.41 7.56 13.00", "H 0.09 7.45 11.00", "H -2.39 1.59 10.36", "H 0.90 3.03 10.76"]}, "run_times": ["rev-vdW-DF2 relaxation of a molecule in VASP, with the learned potential PET-MAD-S choosing the steps (13 atoms): 161 s on 32 vCPUs (AMD EPYC).", "single points of a molecule in VASP, in rev-vdW-DF2, optB88-vdW, BEEF-vdW (13 atoms): 359 s on 32 vCPUs (AMD EPYC).", "single points of a molecule in VASP, in r²SCAN+rVV10 (13 atoms): 249 s on 32 vCPUs (AMD EPYC).", "search over packings with the learned potential PET-MAD-S and D3, 6 runs (54 to 62 atoms): 227 to 660 s each on 32 vCPUs (AMD EPYC, Intel Xeon).", "rev-vdW-DF2 relaxation in VASP, with the learned potential PET-MAD-S choosing the steps, 3 runs (62 atoms): 492 to 794 s each on 32 vCPUs (AMD EPYC, Intel Xeon).", "rev-vdW-DF2 relaxation in VASP, with the learned potential PET-MAD-S choosing the steps, 5 runs (36 to 49 atoms): 635 to 1,110 s each on 16 vCPUs (AMD EPYC, Intel Xeon).", "single points in VASP, in rev-vdW-DF2, optB88-vdW, BEEF-vdW (62 atoms): 424 s on 32 vCPUs (AMD EPYC).", "single points in VASP, in r²SCAN+rVV10, 3 runs (36 to 62 atoms): 468 to 668 s each on 32 vCPUs (AMD EPYC, Intel Xeon).", "single points in VASP, in rev-vdW-DF2, with spin (62 atoms): 400 s on 32 vCPUs (Intel Xeon).", "single points in VASP, in rev-vdW-DF2, optB88-vdW, BEEF-vdW, 2 runs (36 to 49 atoms): 695 to 851 s each on 16 vCPUs (AMD EPYC, Intel Xeon).", "search over packings with the learned potential PET-MAD-S and D3, 6 runs (45 to 49 atoms): 154 to 278 s each on 16 vCPUs (AMD EPYC).", "single points in VASP, in rev-vdW-DF2, with spin (49 atoms): 984 s on 16 vCPUs (AMD EPYC)."]}